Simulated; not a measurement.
{"formula": "VPd5Au2", "space_group": "I4/mmm", "property": "Bader charges", "method": {"name": "r²SCAN, with Bader's analysis of the density", "program": "our DFT code", "known_error": "In our tests on over 100 crystals, our DFT code's and VASP's mean charges of an element differed by 0.01 e in the median, and by about 0.3 e at most, in perchlorates, where our DFT code's match a calculation with all the electrons."}, "notes": ["Sites are numbered by element in the order of the structure's list, and are given only where an element's atoms differ by 0.05 e or more.", "A Bader charge is not an oxidation state: in a salt it's usually smaller, and in an alloy it also counts how the atoms share the space.", "Our own script averages the atoms' charges, and gives any maximum of the density on a bond between two like atoms of a non-metal or metalloid to those atoms.", "Electrons between the atoms, as in an electride, count as an atom's unless the density has a maximum there.", "The values leave out spin–orbit coupling.", "The remaining notes are on the crystal's structure and ground state.", "r²SCAN can give a metal moments that are too large, or that the real one lacks, and can choose the wrong order."], "structure": {"cell": {"a": 3.97, "c": 15.606}, "sites": [["V", "2a", 0, 0, 0], ["Pd", "2b", 0, 0, 0.5], ["Pd", "8g", 0, 0.5, 0.1173], ["Au", "4e", 0, 0, 0.2513]], "relaxed_in": "r²SCAN", "starting_structure": "a guess, made by putting other elements into another crystal's structure, and relaxing or resizing it with learned potentials"}, "values": {"mean_charges_e": {"V": 1.31, "Pd": -0.22, "Au": -0.12}, "charges_of_unlike_sites_e": {"Pd1": -0.3, "Pd2": -0.2}, "mean_basin_volumes_Å3": {"V": 10.0, "Pd": 15.6, "Au": 17.4}}, "ground_state": {"method": "r²SCAN", "program": "our DFT code", "energy_above_hull_meV_per_atom": 0, "magnetic_order": "antiferromagnetic"}, "run_times": {"this_property": ["Our DFT code, r²SCAN single point with Bader charges (16 atoms, 420 k-points, spin-polarised): 95 s on 16 vCPUs (AMD EPYC)."]}}